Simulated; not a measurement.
{"subject": "a clean grain boundary", "material": "TiSi2 (C54)", "boundary": "(031) twin boundary", "method": "Plane-wave PAW DFT in our DFT code, at 0 K, without vibrations or spin–orbit coupling. The cell is a periodic bicrystal of 108 atoms, with two equivalent boundaries about 12 Å apart. r²SCAN relaxed its atoms (to 0.01 eV/Å, from a shaken start in place of the program's test for saddles) and its third vector, with the other two held at r²SCAN's bulk lattice. The boundary's energy is the bicrystal's excess over the perfect crystal, on the same k-points in the plane. The work of separation is the energy to part one boundary into two faces in the same repeat, so it has no plastic work and no larger reconstruction. The faces are as the cut leaves them, and may keep part of the boundary. r²SCAN relaxed the faces on a coarser mesh, and their energy is on the bicrystal's. The values in PBEsol and RPBE are single points on r²SCAN's structures, scaled evenly to each method's own bulk volume. The bicrystal's mesh has 56 k-points, a Gaussian smearing of 0.15 eV is extrapolated to none, and the smooth cutoff's middle is 450 eV in r²SCAN, 450 eV in PBEsol and 450 eV in RPBE. The search for lower electronic states was on for these energies.", "search": "Potentials only proposed the structures. 649 trials, many with annealing, varied the grains' slide and the boundary's number of atoms, in repeats of up to 2 coincidence cells, at the crystal's own composition. Most ran on the learned potential NEP89, and the learned potential PET-MAD ranked the best. The first two searches, which were independent, ended on the same energy. No other form came close on the potential, and r²SCAN relaxed this one. The cut is the weakest that the potential found among 110 flat and wavy ones, with the two weakest compared in r²SCAN.", "lab_check": "Our energies of conducting compounds' boundaries have no lab check, as we found no usable measurement.", "our_tests": "These are of samples from all our crystals. Of 62 boundaries searched again, about three times as long and from other seeds, 4 fell by 3 to 5% in energy and no other by over 1%. In 30, grains 1.7 times as thick changed the energy by 1.3% on average (at most 6.5%), and the excess volume by 0.03 Å (10% of its mean). Relaxing 13 again, with no symmetry and the program's own tolerances and test for saddles, left 12 within 0.5%, while one grain of the other transformed. On six, VASP's r²SCAN was within 3% of our DFT code's in the work of separation, and in the energy within 4%, or 0.003 J/m² for a twin of 0.02.", "doubts": ["Its work of separation is an upper bound, as a larger repeat or a further search may find a weaker cut."], "geometry": {"relation": "The upper grain is the lower one turned by 180° about the boundary's normal.", "disorientation_deg": 36, "lower_grain's_directions": {"x": "[100]", "y": "[01-3]"}, "r²SCAN_lattice_constants_A": [4.779, 8.228, 8.521], "space_group": "Fddd", "in_series": ["twins by 180° about the boundary's normal"]}, "boundary_energy_J_m2": {"r²SCAN": 0.749, "PBEsol": 0.74, "RPBE": 0.669}, "work_of_separation_J_m2": {"r²SCAN": 3.29, "PBEsol": 3.71, "RPBE": 2.84}, "agreement": "The methods agree on the sign of the boundary's energy, and span 11% of r²SCAN's value. The methods agree on the sign of the work of separation, and span 26% of r²SCAN's value.", "r²SCAN_form": {"about": "A bond joins unlike atoms within 3.47 Å, so any between like atoms go uncounted. An atom is disturbed if its nearest shells, of twelve or more atoms, lie, as a root mean square, over a tenth of the shortest bond from their places in either grain. A hole's radius is the distance from its middle to the nearest nucleus. Counts are for one boundary.", "excess_volume_A3_per_A2": 0.03, "repeat_in_coincidence_cells": 1, "repeat's_area_A2": 64.2, "the_boundary's_plane_is": "a mirror", "disturbed_atoms_per_nm2": 28.1, "net_bonds_missing_per_nm2": 6.2, "bonds_cut_in_separation_per_nm2": 24.9, "shortest_distances_A": {"bicrystal": {"Si–Si": 2.49, "Si–Ti": 2.53, "Ti–Ti": 2.79}, "bulk": {"Si–Si": 2.52, "Si–Ti": 2.55, "Ti–Ti": 3.19}}, "roomiest_hole's_radius_A": {"bicrystal": 1.95, "bulk": 1.74}}, "r²SCAN_sites": {"about": "The 6 most disturbed of the boundary's unlike sites, and then the bulk's.", "columns": ["element", "height_over_the_boundary_A", "in_each_repeat", "bonds", "shortest_bond_A", "mean_bond_A", "voronoi_volume_A3", "bader_charge_e"], "rows": [["Si", 0.0, 2, 5, 2.53, 2.6, 14.3, -0.71], ["Si", 0.0, 2, 5, 2.57, 2.75, 14.4, -0.67], ["Ti", 0.0, 2, 10, 2.53, 2.68, 14.3, 1.25], ["Ti", 1.4, 4, 9, 2.53, 2.66, 14.2, 1.19], ["Si", 1.4, 4, 4, 2.57, 2.63, 13.9, -0.52], ["Si", 1.29, 4, 5, 2.55, 2.67, 13.8, -0.6], ["Ti", "bulk", null, 10, 2.55, 2.67, 14.0, 1.25], ["Si", "bulk", null, 5, 2.55, 2.67, 13.9, -0.62]]}, "r²SCAN_structure": {"about": "The relaxed bicrystal, in Cartesian Å. One boundary lies at z = 11.78, and the other at about 0.", "cell": [[4.779, 0.0, 0.0], [0.0, 13.428, 0.0], [0.0, 0.0, 23.554]], "atoms": ["Si 2.88 10.42 0.00", "Si 4.29 3.71 0.00", "Ti 4.16 8.19 0.00", "Si 2.88 6.01 0.00", "Si 4.29 12.73 0.00", "Ti 3.01 1.48 0.00", "Si 1.76 8.60 1.29", "Si 0.63 1.88 1.29", "Ti 1.84 4.12 1.40", "Ti 0.55 10.83 1.40", "Si 0.58 6.40 1.40", "Si 1.81 13.12 1.40", "Si 2.95 11.22 2.55", "Si 4.22 4.50 2.55", "Ti 4.19 0.04 2.56", "Ti 2.98 6.75 2.56", "Si 3.03 2.29 2.68", "Si 4.14 9.01 2.68", "Si 0.59 7.18 3.88", "Si 1.80 0.47 3.88", "Ti 1.76 9.44 3.95", "Ti 0.63 2.73 3.95", "Si 1.82 4.98 3.99", "Si 0.57 11.69 3.99", "Si 3.02 3.14 5.20", "Si 4.15 9.85 5.20", "Si 2.97 7.62 5.25", "Si 4.20 0.91 5.25", "Ti 4.20 5.38 5.25", "Ti 2.97 12.10 5.25", "Si 0.58 12.52 6.53", "Si 1.81 5.80 6.53", "Ti 0.58 8.04 6.53", "Ti 1.81 1.33 6.53", "Si 1.76 10.29 6.58", "Si 0.63 3.58 6.58", "Si 2.96 8.45 7.78", "Si 4.21 1.74 7.78", "Ti 3.02 3.98 7.83", "Ti 4.15 10.70 7.83", "Si 4.19 6.25 7.89", "Si 2.98 12.96 7.89", "Si 0.64 4.42 9.09", "Si 1.75 11.14 9.09", "Ti 0.59 13.39 9.22", "Ti 1.80 6.68 9.22", "Si 0.56 8.92 9.22", "Si 1.83 2.21 9.22", "Si 4.20 7.03 10.37", "Si 2.97 0.31 10.37", "Ti 2.94 9.31 10.38", "Ti 4.23 2.60 10.38", "Si 4.15 11.55 10.48", "Si 3.01 4.83 10.48", "Si 1.90 7.42 11.78", "Si 0.49 0.70 11.78", "Ti 1.77 11.95 11.78", "Si 1.90 3.00 11.78", "Si 0.49 9.72 11.78", "Ti 0.62 5.24 11.78", "Si 3.01 4.83 13.07", "Si 4.15 11.55 13.07", "Ti 2.94 9.31 13.17", "Ti 4.23 2.60 13.17", "Si 2.97 0.31 13.18", "Si 4.20 7.03 13.18", "Si 1.83 2.21 14.33", "Si 0.56 8.92 14.33", "Ti 0.59 13.39 14.34", "Ti 1.80 6.68 14.34", "Si 1.75 11.14 14.46", "Si 0.64 4.42 14.46", "Si 4.19 6.25 15.66", "Si 2.98 12.96 15.66", "Ti 3.02 3.98 15.72", "Ti 4.15 10.70 15.72", "Si 2.96 8.45 15.77", "Si 4.21 1.74 15.77", "Si 1.76 10.29 16.98", "Si 0.63 3.58 16.98", "Si 1.81 5.80 17.03", "Si 0.58 12.52 17.03", "Ti 0.58 8.04 17.03", "Ti 1.81 1.33 17.03", "Ti 4.20 5.38 18.30", "Ti 2.97 12.10 18.30", "Si 4.20 0.91 18.30", "Si 2.97 7.62 18.30", "Si 3.02 3.14 18.35", "Si 4.15 9.85 18.35", "Si 1.82 4.98 19.56", "Si 0.57 11.69 19.56", "Ti 1.76 9.44 19.61", "Ti 0.63 2.73 19.61", "Si 0.59 7.18 19.67", "Si 1.80 0.47 19.67", "Si 4.14 9.01 20.87", "Si 3.03 2.29 20.87", "Ti 4.19 0.04 20.99", "Ti 2.98 6.75 20.99", "Si 4.22 4.50 21.00", "Si 2.95 11.22 21.00", "Si 0.58 6.40 22.15", "Si 1.81 13.12 22.15", "Ti 1.84 4.12 22.16", "Ti 0.55 10.83 22.16", "Si 0.63 1.88 22.26", "Si 1.76 8.60 22.26"]}, "run_times": ["search for the boundary's low forms, on the learned potential NEP89 (in LAMMPS) and the learned potential PET-MAD, 2 runs: 442 to 590 s each on 16 vCPUs (AMD EPYC, Intel Xeon).", "r²SCAN relaxation of the bulk, in our DFT code (6 atoms): 95 s on 16 vCPUs (AMD EPYC).", "r²SCAN relaxation of one form of the boundary, with single points of it and of the perfect crystal, in our DFT code (108 atoms): 304 s on 16 vCPUs (AMD EPYC).", "r²SCAN single points of the bicrystal and the perfect crystal, in our DFT code (108 atoms): 330 s on 32 vCPUs (AMD EPYC).", "search for the weakest cut, on the learned potential PET-MAD (108 atoms): 167 s on 16 vCPUs (AMD EPYC).", "r²SCAN relaxation and single point of the cleaved cell, in our DFT code, 2 runs (108 atoms): 432 to 439 s each on 32 vCPUs (AMD EPYC).", "PBEsol relaxation of the bulk, in our DFT code (6 atoms): 78 s on 16 vCPUs (AMD EPYC).", "PBEsol single points of the bicrystal and the perfect crystal, in our DFT code (108 atoms): 194 s on 16 vCPUs (AMD EPYC).", "PBEsol single point of the cleaved cell, in our DFT code (108 atoms): 176 s on 32 vCPUs (AMD EPYC).", "RPBE relaxation of the bulk, in our DFT code (6 atoms): 65 s on 16 vCPUs (AMD EPYC).", "RPBE single points of the bicrystal and the perfect crystal, in our DFT code (108 atoms): 499 s on 16 vCPUs (AMD EPYC).", "RPBE single point of the cleaved cell, in our DFT code (108 atoms): 214 s on 32 vCPUs (AMD EPYC)."]}